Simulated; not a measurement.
{"reaction": "In(CH3)3 + Br → In(CH2)(CH3)2 + HBr", "what": "Abstraction in the gas: Br takes H from C.", "about": "One reaction of two uncharged molecules in the gas. The first is a precursor for atomic layer or chemical vapour deposition, a fragment of one or the product of its earlier exchanges, and the other a co-reactant, etchant, by-product or radical that it may meet. Such reactions run where doses overlap, and are only analogues of those on a surface. The reaction was listed by rule, so the same pair may react faster in another way, and its molecules may never have been made. Each is taken as a monomer, though some, such as BH3 and many of Al's, dimerise. Formulas show which atoms are joined, and no multiple bonds.", "method": {"program": "PySCF 2.15.1, in Gaussian basis sets with density fitting. Elements beyond Kr have scalar-relativistic core potentials, and lighter ones no relativity.", "search": "The learned potential OrbMol-v2 searched each molecule's shapes, conformers and spins. It sought the path from random guesses with the bonds half made, and by drawing the free molecules together, and followed each saddle down on both sides. Isomers of one complex are taken to interconvert freely.", "structures": "The lowest few forms of each molecule and the lowest path's saddles were relaxed in ωB97X-D3(BJ), in def2-TZVP with def2-SVP on C and H. So were that path's intermediates, and the reactants' complex and the deepest one where the potential binds them by over 34 kJ/mol, in one whole spin. That functional also gave the harmonic vibrations (by finite differences), the dipoles, the Mayer bond orders and the Hirshfeld charges, whose free atoms are spherical, spin-restricted Hartree–Fock ones.", "energies": "Single points on those structures in def2-TZVPD, with no counterpoise correction. ωB97M-V is the main method, and each molecule has the spin that is lowest in it. Open shells are unrestricted, and so is a singlet saddle, pair's complex or molecule with a partly filled d shell, where ωB97X-D3(BJ) finds that lower. Those states were tested for stability only in that functional, from which the others start. The d⁰ molecules of Cr, Ru and Os were tested too, unless a doubt says otherwise, but are taken as open shells only where all four functionals prefer that by 8 kJ/mol or more, since exact exchange favours it. Other singlet molecules are restricted and untested. r²SCAN has no exact exchange, and usually puts barriers too low. Spin–orbit coupling is left out, but for the levels of free O, OH and halogen atoms, which are from separate first-order PBE0 runs in our DFT code.", "CCSD(T)": "On restricted Hartree–Fock orbitals with a frozen core, in def2-TZVPP, plus MP2's change on going to def2-QZVPP. It isn't extrapolated to a complete basis. Transition metals' outer s and p shells, and the d shells of Ga to Br and In to I, are correlated in these valence bases with no counterpoise correction, which overbinds their saddles and complexes (by up to 26 kJ/mol, or 39%, in a few tests in MP2).", "thermal_terms": "Ideal gases at 1 bar, of rigid rotors with unscaled harmonic vibrations, each in one conformer. The entropy of modes under about 100 cm⁻¹ is damped by Grimme's formula. All the methods share these terms."}, "known_errors": ["Against measurements on small molecules, ωB97M-V missed three of our five marks. Its reaction enthalpies are off by 7 kJ/mol on average (8%) in 27 cases with no transition metal, which passed, and by 20 (24%) in 14 with one, which missed. Its 16 rates of abstraction are off threefold on average, which passed. Its 12 other rates are off twentyfold, and their changes between like cases by 106%, which missed. The worst are its only two of transition metals: Ti(NMe2)4 with NH3 is ten million times too slow, for no known reason, and Fe(CO)4 with H2, which changes spin, 20,000 times too fast. Its 20 activation energies are off by 7 kJ/mol (42%), which missed. In that order CCSD(T), which lacks that Ti case, is off by 6%, 16%, elevenfold, eightfold and 21%. Four more cases have no calculated rate. Nearly all the rates are of silanes and germanes, and none is of Mo, W, Ru, Rh or Ir, nor of an exchange between centres, a silylation, an addition to an oxo or a transfer of O.", "In 47 random cases with a rate, most of them small, a separate search from other random starts gave one over ten times higher in 1 (2%), by 300,000 times, and over ten times lower in 2.", "DFT refines only the potential's lowest saddle for a stage, unless that fails. "], "molecules": {"In(CH3)3": {"spin": "singlet", "reacting_bonds": ["C–H 1.10 Å, order 0.95"], "charges_e": ["In +0.60", "C -0.31"], "dipole_D": 0.01, "symmetry_number": 6}, "Br": {"spin": "doublet", "dipole_D": 0.0, "symmetry_number": 1}, "In(CH2)(CH3)2": {"spin": "doublet", "charges_e": ["In +0.58"], "dipole_D": 0.05, "symmetry_number": 2}, "HBr": {"spin": "singlet", "reacting_bonds": ["Br–H 1.42 Å, order 0.99"], "charges_e": ["Br -0.10"], "dipole_D": 0.95, "symmetry_number": 1}}, "reaction_enthalpy_at_298_K_kJ_mol": {"ωB97M-V": 60.7, "PW6B95-D3(BJ)": 56.1, "PBE0-D3(BJ)": 49.6, "r²SCAN-D4": 36.5, "CCSD(T)": 52.0, "range": "24.2 kJ/mol, 47% of their mean size", "signs": "agree"}, "of_which_zero_point_kJ_mol": -17.3, "reaction_entropy_at_298_K_J_mol_K": 29.2, "ωB97M-V_reaction_free_energy_at_1_bar_kJ_mol": {"100 °C": 49.4, "200 °C": 45.7, "300 °C": 41.9, "400 °C": 37.9}, "paths": [{"whole_spin": "doublet", "tries": 276, "path": "The lowest found, which DFT didn't confirm whole, so it has no rate. A lower one may exist.", "stages": [{"no_saddle_in_DFT": "The potential has one between the reactants' complex and the products' complex. DFT converged no saddle from it.", "electronic_energy_of_the_potentials_saddle_over_the_free_reactants_kJ_mol": {"ωB97M-V": 33.1, "PW6B95-D3(BJ)": 18.5, "PBE0-D3(BJ)": 6.9, "r²SCAN-D4": -11.8, "range": "44.9 kJ/mol, 255% of their mean size", "signs": "differ"}}], "lowest_complexes_found": [{"what": "the reactants' complex", "enthalpy_over_the_free_reactants_at_298_K_kJ_mol": {"ωB97M-V": -121.6, "PW6B95-D3(BJ)": -132.1, "PBE0-D3(BJ)": -138.0, "r²SCAN-D4": -158.7, "range": "37.1 kJ/mol, 27% of their mean size", "signs": "agree"}, "entropy_at_298_K_J_mol_K": -97.9, "parting": ["C–H 1.09 Å, order 0.96"], "forming": ["Br–H 3.49 Å, order 0.00"], "other_bonds_between_the_two": ["In–Br 2.51 Å, order 0.89"], "charge_on_the_first_reactants_atoms_e": 0.33, "spin_on_them": 0.97}]}], "notes_on_the_results": {"doubts": ["At 100 °C and 1 bar a complex's free energy in ωB97M-V is 85 kJ/mol under both the free reactants' and the products'. So once collisions have cooled it the pair can be held there."]}, "run_times": ["search over shapes, conformers and spins, with the learned potential OrbMol-v2, 3 runs (2 to 13 atoms): 14 to 28 s each on 4 vCPUs (AMD EPYC).", "ωB97X-D3(BJ) relaxations and vibrations, and single points in four functionals, in PySCF, 4 runs (1 to 13 atoms): 7 to 633 s each on 4 vCPUs (AMD EPYC).", "search for a reaction's path, with the learned potential OrbMol-v2, 2 runs (14 atoms): 195 to 333 s each on 16 vCPUs (Intel Xeon).", "ωB97X-D3(BJ) saddle search and vibrations, and single points in four functionals, in PySCF (14 atoms): 11,713 s on 8 vCPUs (AMD EPYC).", "ωB97X-D3(BJ) relaxation of a complex, its vibrations, and single points in four functionals, in PySCF (14 atoms): 2,321 s on 8 vCPUs (AMD EPYC).", "CCSD(T) in a triple-zeta basis, and MP2 in that and a quadruple-zeta one, in PySCF (13 atoms): 517 s on 8 vCPUs (AMD EPYC).", "CCSD(T) in a triple-zeta basis, and MP2 in that and a quadruple-zeta one, in PySCF, 2 runs (1 to 2 atoms): 5 to 6 s each on 4 vCPUs (AMD EPYC).", "CCSD(T) in a triple-zeta basis, and MP2 in that and a quadruple-zeta one, in PySCF (12 atoms): 2,367 s on 16 vCPUs (AMD EPYC)."]}